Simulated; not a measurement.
{"material": "Pnnm NiSb₂(010) on Fd-3m Ag₂MoO₄(110)", "family": "metals on semiconductors and insulators", "design": {"substrate": "Ag2MoO4", "film": "NiSb2", "fit": 1}, "method": "One abrupt interface between two stoichiometric slabs in vacuum, at 0 K, with the film strained to the substrate. Indices are on the axes of each space group's standard setting. Each crystal was relaxed beforehand in r²SCAN+rVV10 in VASP. The learned potential PET-MAD ranked its faces and endings, and with D3 chose the arrangement, and but for magnetic metals and some other magnets set the film's thinning and inner displacements and each slab's far face, which DFT holds as they are. r²SCAN+rVV10 in our DFT code (PAW, 480 eV, dipole correction) relaxed up to 6 Å on each side of the interface, and the same atoms of each slab alone, for up to three pairs of endings. The values are those of the pair with the highest work of separation less the cost of its two cuts, which is the potential's less what the bare slabs gain in DFT. Band edges are those of the unstrained bulk crystals in HSE06, plus any spin–orbit shift from r²SCAN in VASP, lined up by the atoms' potentials in each slab's middle, and followed to the interface along any field there.", "check_against_measurements": {"summary": "The barriers were compared with published measurements on 249 pairs, whatever face was measured and with a pair's two barriers related by its measured gap, and were 0.45 eV off for electrons and 0.53 for holes (root mean square), with the largest misses on wide gaps. Their differences between two substrates under one metal beat predicting none, though for electrons only narrowly without the gaps of over 5 eV, but those between two metals on one substrate didn't: they were 0.44 eV off against 0.38, though 70% of those measured at 0.2 eV or more had the right sign. The works were compared with those of 62 pairs, mostly from liquid drops on ceramics or glass and then raised by 28% (the median by which the solid metals' calculated surface energies exceed their liquids' measured surface tensions), and were 0.76 J/m² too high on average, most of all on nitrides, SiC and diamond, and their differences were worse than predicting none (1.04 against 0.54 J/m²). The dipole is unchecked. Where two metals' barriers were calculated to differ by 0.65 eV or more, the measured difference was typically a third of that, so a ranking of metals is the calculation's, and may not hold in real contacts. The 25 electron barriers that were calculated at 0.6 eV or less, with 1.5 eV or more for holes, were 0.5 eV too low on average. About a fifth of the library was added after this comparison: most of its magnets, ordered alloys and semimetals, every crystal of over 24 atoms, and those with Pr, Nd or a noble gas. Eleven electron barriers with those metals, seven of them Cr's, were then 0.77 eV off, or 0.43 without Cr on BN, which was 2.2 eV too low. Three more were stopped unfinished.", "properties": {"electron barrier": {"bar": "missed, with an error in a change of substrate of 0.63 eV, against a bar of 0.40 and 1.31 for predicting no change", "least_change_taken_as_resolved": "0.65 eV"}, "hole barrier": {"bar": "missed, with an error in a change of substrate of 0.80 eV, against a bar of 0.40 and 1.71 for predicting no change", "least_change_taken_as_resolved": "0.8 eV"}}, "failed": {"a barrier's change between two metals on one substrate": "an error of 0.44 eV, against a bar of 0.40 and 0.38 for predicting no change", "work of separation": "an error in a change of 1.04 J/m², against a bar of 0.45 and 0.54 for predicting no change"}}, "known_limit": "Against measurements of liquid metals on crystals with a gap, this method's works of separation did worse than predicting no change. They are those of ideal, clean faces, and can be many times the measured ones, above all on diamond, SiC and nitrides. Our DFT code often warns that a k-mesh, which is shifted off Γ, lacks the crystal's symmetry. For 107 bulk crystals with that warning, the HSE06 gaps were within 0.1 eV of VASP's. Its effect on the slabs is untested.", "warnings": ["Nothing tests how far the two crystals would react in time, or whether this interface could be grown. Other faces, endings or oxygen contents can give very different values."], "caution": "Some of these results are doubtful; see the notes after them.", "substrate": {"formula": "Ag2MoO4", "space_group": "Fd-3m", "lattice_lengths_A": [9.24, 9.24, 9.24], "face": "(110)", "cells_in_the_ending": 1, "outer_planes_before_relaxing": "AgO₂, Ag₂Mo₂O₄ at 1.6 Å (the cut goes through a plane of Ag₂O₄, and leaves it partly filled, with AgO₂)", "on_the_relaxed_bare_face": "each element's outermost atom lies at a depth of 0.0 Å for O, 0.3 Å for Ag and 1.2 Å for Mo", "hse06_gap_eV": 3.5, "r2scan_rvv10_gap_without_spin_orbit_coupling_eV": 2.34, "spin_orbit_coupling_included": true, "bare_ionisation_energy_eV": 7.01, "bare_electron_affinity_eV": 3.52}, "film": {"formula": "NiSb2", "space_group": "Pnnm", "lattice_lengths_A": [5.172, 6.294, 3.848], "face": "(010)", "cells_in_the_ending": 1, "outer_planes_before_relaxing": "Sb, Ni at 0.9 Å, Sb at 1.8 Å", "on_the_relaxed_bare_face": "each element's outermost atom lies at a depth of 0.0 Å for Sb and 1.1 Å for Ni", "note": "The lattice lengths are the unstrained crystal's, and the bare levels the strained film's.", "bare_work_function_eV": 4.64}, "fit": "3 cells of NiSb₂(010) on 1 of Ag₂MoO₄(110), with [101] along [1-10], in 60.4 Å² and 120 atoms; the film is strained by +3.1% and −2.0% in the plane and −0.4% along its normal", "values": {"electron_barrier_eV": 1.78, "hole_barrier_eV": 1.72, "work_of_separation_J_per_m2": 1.15, "shortest_distance_across_A": 1.91, "interface_dipole_eV": -0.66}, "standard_errors": {}, "definitions": {"electron_barrier_eV": "The substrate's conduction edge less the Fermi level.", "hole_barrier_eV": "The Fermi level less the substrate's valence edge.", "work_of_separation_J_per_m2": "The energy to part the interface into two relaxed slabs, with the film still strained.", "shortest_distance_across_A": "The shortest distance between an atom of the substrate and one of the film.", "interface_dipole_eV": "How far joining raises the film's levels against the substrate's, from where a common vacuum level puts them."}, "search": ["the learned potential PET-MAD, with D3's dispersion, relaxed 32 placings, and has a work of separation of 1.12 J/m² for this one", "Ag₂MoO₄ ends, before relaxing and in one cell of its face, in AgO₂, Ag₂Mo₂O₄ at 1.6 Å (the cut goes through a plane of Ag₂O₄, and leaves it partly filled, with AgO₂)", "NiSb₂ ends, before relaxing and in one cell of its face, in Sb, Ni at 0.9 Å, Sb at 1.8 Å"], "other_endings": [], "bonding": "shortest distance across 1.91 Å (Ni–O, the film's atom first); contacts within 1.17 times their covalent radii and 0.7 Å of both atoms' shortest: Ni–O 1.7 per nm² at 1.91 Å, Sb–O 1.7 per nm² at 2.01 Å, Ni–Ag 3.3 per nm² at 2.68–2.94 Å, Sb–Ag 9.9 per nm² at 2.71–3.13 Å", "structure": {"cell_A": [[6.534, 0.0, 0.0], [0.0, 9.24, 0.0], [0.0, 0.0, 44.8]], "symbols": "Ag O O Ag Ag Mo Mo O O O O O O Ag Ag O O Ag Ag Mo Mo O O O O O O Ag Ag O O Ag Ag Mo Mo O O O O O O Ag Ag O O Ag Ag Mo Mo O O O O O O Ag Ag O O Ag Ag Mo Mo O O O O O O Ag Ag O O Ag Ag Mo Mo O O O O O O Ag Sb Ni Sb Sb Ni Sb Sb Ni Sb Sb Ni Sb Sb Ni Sb Sb Ni Sb Sb Ni Sb Sb Ni Sb Sb Ni Sb Sb Ni Sb Sb Ni Sb Sb Ni Sb", "substrate_atoms": 84, "positions_from_the_learned_potential_A": [[0.5, 8.7, 6.97], [3.54, 0.6, 6.64], [6.44, 1.49, 6.68], [4.96, 5.6, 8.16], [1.75, 5.44, 8.08], [3.47, 8.62, 7.82], [6.42, 2.38, 8.18], [1.39, 3.34, 8.31], [2.17, 7.41, 7.35], [5.0, 3.45, 8.21], [5.07, 7.75, 7.86], [6.35, 1.23, 9.56], [3.14, 0.18, 9.37], [3.24, 3.16, 9.77], [0.04, 8.08, 9.83], [0.1, 5.69, 9.99], [3.3, 6.02, 9.96], [1.7, 1.15, 11.25], [4.73, 1.18, 11.32], [0.03, 4.61, 11.4], [3.27, 6.99, 11.42], [4.72, 8.01, 11.47], [5.08, 3.62, 11.32], [1.79, 7.99, 11.46], [1.45, 3.54, 11.4], [3.27, 5.9, 12.84], [0.0, 5.65, 12.84], [0.0, 8.08, 13.02], [3.27, 3.46, 13.02], [3.27, 1.03, 13.19], [0.0, 1.28, 13.19], [4.9, 5.77, 14.65], [1.63, 5.77, 14.65], [3.27, 0.0, 14.65], [0.0, 2.31, 14.65], [1.45, 3.34, 14.65], [1.81, 8.21, 14.65], [5.08, 3.34, 14.65], [4.72, 8.21, 14.65], [0.0, 1.28, 16.1], [3.27, 1.03, 16.1], [3.27, 3.46, 16.28], [0.0, 8.08, 16.28], [0.0, 5.65, 16.46], [3.27, 5.9, 16.46], [1.63, 1.16, 17.92], [4.9, 1.16, 17.92], [0.0, 4.62, 17.92], [3.27, 6.93, 17.92], [4.72, 7.96, 17.92], [5.08, 3.59, 17.92], [1.81, 7.96, 17.92], [1.45, 3.59, 17.92], [3.27, 5.9, 19.37], [0.0, 5.65, 19.37], [0.0, 8.08, 19.55], [3.27, 3.46, 19.55], [3.27, 1.03, 19.73], [0.0, 1.28, 19.73], [4.68, 5.69, 21.06], [1.81, 5.66, 21.12], [3.31, 0.01, 21.19], [0.02, 2.22, 21.24], [1.51, 3.19, 21.22], [1.89, 8.18, 21.19], [5.12, 3.26, 21.31], [4.75, 8.23, 21.11], [6.51, 1.11, 22.64], [3.34, 1.02, 22.66], [3.21, 3.33, 23.08], [0.11, 8.06, 22.85], [6.39, 5.69, 22.44], [2.33, 5.58, 23.51], [2.1, 1.24, 25.02], [5.07, 0.75, 24.39], [6.49, 4.92, 24.03], [2.97, 6.88, 24.56], [4.51, 7.42, 23.92], [4.83, 4.48, 24.46], [1.9, 8.3, 24.48], [0.79, 3.39, 24.03], [3.24, 6.38, 26.25], [0.47, 6.09, 25.37], [4.76, 2.93, 26.12], [2.95, 6.11, 38.16], [3.02, 3.85, 37.06], [0.59, 4.44, 36.56], [4.03, 4.56, 34.96], [6.34, 3.88, 34.13], [2.12, 3.21, 33.27], [3.21, 6.29, 31.87], [3.08, 3.88, 31.03], [0.75, 4.54, 30.26], [3.93, 4.45, 28.69], [6.31, 3.85, 28.1], [1.91, 3.15, 26.97], [5.12, 3.03, 38.16], [5.19, 0.77, 37.06], [2.77, 1.36, 36.56], [6.21, 1.48, 34.96], [1.98, 0.8, 34.13], [4.3, 0.13, 33.27], [5.38, 3.18, 31.9], [5.25, 0.78, 30.99], [2.95, 1.47, 30.18], [6.22, 1.41, 28.65], [2.05, 0.84, 27.96], [4.28, 0.21, 26.91], [0.77, 9.19, 38.16], [0.84, 6.93, 37.06], [4.95, 7.52, 36.56], [1.85, 7.64, 34.96], [4.16, 6.96, 34.13], [6.48, 6.29, 33.27], [1.03, 0.14, 31.88], [0.87, 6.97, 31.0], [5.06, 7.62, 30.11], [1.84, 7.71, 28.76], [4.11, 6.95, 27.87], [6.44, 6.17, 27.32]], "relaxed_positions_A": [[0.5, 8.7, 6.97], [3.54, 0.6, 6.64], [6.44, 1.49, 6.68], [4.96, 5.6, 8.16], [1.75, 5.44, 8.08], [3.47, 8.62, 7.82], [6.42, 2.38, 8.18], [1.39, 3.34, 8.31], [2.17, 7.41, 7.35], [5.0, 3.45, 8.21], [5.07, 7.75, 7.86], [6.35, 1.23, 9.56], [3.14, 0.18, 9.37], [3.24, 3.16, 9.77], [0.04, 8.08, 9.83], [0.1, 5.69, 9.99], [3.3, 6.02, 9.96], [1.7, 1.15, 11.25], [4.73, 1.18, 11.32], [0.03, 4.61, 11.4], [3.27, 6.99, 11.42], [4.72, 8.01, 11.47], [5.08, 3.62, 11.32], [1.79, 7.99, 11.46], [1.45, 3.54, 11.4], [3.27, 5.9, 12.84], [0.0, 5.65, 12.84], [0.0, 8.08, 13.02], [3.27, 3.46, 13.02], [3.27, 1.03, 13.19], [0.0, 1.28, 13.19], [4.9, 5.77, 14.65], [1.63, 5.77, 14.65], [3.27, 0.0, 14.65], [0.0, 2.31, 14.65], [1.45, 3.34, 14.65], [1.81, 8.21, 14.65], [5.08, 3.34, 14.65], [4.72, 8.21, 14.65], [0.0, 1.28, 16.1], [3.27, 1.03, 16.1], [3.27, 3.46, 16.28], [0.0, 8.08, 16.28], [0.0, 5.65, 16.46], [3.27, 5.9, 16.46], [1.63, 1.16, 17.92], [4.9, 1.16, 17.92], [0.0, 4.62, 17.92], [3.27, 6.93, 17.92], [4.72, 7.96, 17.92], [5.08, 3.59, 17.92], [1.81, 7.96, 17.92], [1.45, 3.59, 17.92], [3.27, 5.9, 19.37], [0.0, 5.65, 19.37], [0.0, 8.08, 19.55], [3.27, 3.46, 19.55], [3.27, 1.03, 19.73], [0.0, 1.28, 19.73], [4.68, 5.68, 21.05], [1.81, 5.66, 21.14], [3.31, 0.01, 21.18], [0.03, 2.23, 21.24], [1.52, 3.2, 21.2], [1.88, 8.19, 21.18], [5.12, 3.27, 21.29], [4.74, 8.22, 21.09], [6.51, 1.12, 22.63], [3.35, 1.02, 22.66], [3.18, 3.28, 23.13], [0.08, 8.07, 22.83], [6.39, 5.74, 22.44], [2.32, 5.54, 23.51], [2.07, 1.15, 25.08], [5.08, 0.77, 24.38], [6.47, 4.94, 24.02], [2.98, 6.86, 24.54], [4.5, 7.42, 23.91], [4.8, 4.54, 24.47], [1.9, 8.26, 24.42], [0.72, 3.4, 23.96], [3.25, 6.42, 26.26], [0.49, 6.07, 25.4], [4.76, 2.95, 26.1], [2.93, 6.1, 38.19], [3.0, 3.84, 37.09], [0.58, 4.43, 36.59], [4.02, 4.55, 34.99], [6.32, 3.87, 34.16], [2.11, 3.2, 33.3], [3.21, 6.29, 31.89], [3.07, 3.88, 31.07], [0.74, 4.54, 30.26], [3.92, 4.45, 28.71], [6.3, 3.83, 28.11], [1.87, 3.1, 26.94], [5.11, 3.02, 38.19], [5.18, 0.76, 37.09], [2.76, 1.35, 36.59], [6.19, 1.47, 34.99], [1.97, 0.79, 34.16], [4.28, 0.12, 33.3], [5.38, 3.18, 31.93], [5.27, 0.77, 31.05], [2.99, 1.5, 30.2], [6.25, 1.4, 28.74], [2.09, 0.82, 28.0], [4.35, 0.24, 26.94], [0.75, 9.18, 38.19], [0.82, 6.92, 37.09], [4.94, 7.51, 36.59], [1.84, 7.63, 34.99], [4.14, 6.95, 34.16], [6.46, 6.28, 33.3], [1.06, 0.14, 31.91], [0.87, 6.97, 31.03], [5.07, 7.62, 30.14], [1.87, 7.7, 28.8], [4.14, 6.97, 27.86], [6.47, 6.16, 27.34]], "largest_force_eV_per_A": 0.022}, "notes_on_the_results": {"warnings": ["Ag₂MoO₄'s bare levels, and so the dipole, are those of its partly filled plane, and may be far from a real surface's. So may the line-up, where the crystals hardly bond.", "The joined cell has rearranged, moving an atom of Ag in Ag₂MoO₄ by 1.6 Å, and another search could end elsewhere.", "The crystals have begun to react or mix, and the values include that. These atoms have lost at least half of their shortest bonds to their own crystal, and are bonded to the other: 1 Ag of Ag₂MoO₄ (from O to Ni)."]}, "run_times": ["structure search with the learned potential PET-MAD and D3 (120 atoms): 376 s on 16 vCPUs (AMD EPYC).", "r²SCAN+rVV10 potentials and edges of a bulk crystal in our DFT code (14 atoms): 8 s on 16 vCPUs (Intel Xeon).", "HSE06 band edges of a bulk crystal in our DFT code (14 atoms): 13 s on 16 vCPUs (AMD EPYC).", "r²SCAN+rVV10 relaxation of a slab in our DFT code, 3 runs (36 to 120 atoms): 100 to 546 s each on 16 vCPUs (Intel Xeon).", "r²SCAN+rVV10 single point of a slab in our DFT code, 3 runs (36 to 120 atoms): 98 to 403 s each on 16 vCPUs (Intel Xeon)."]}